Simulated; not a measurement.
{"formula": "Na4ScSbO6", "space_group": "C2", "property": "phonon spectrum", "method": {"name": "harmonic phonons by finite displacements in r²SCAN", "program": "The DFT code for the forces and phonopy 4.13 for the interpolation, with our own scripts for the force constants and sums", "known_error": "In our tests of r²SCAN on insulators without moments, the highest optical frequency at Γ, without any longitudinal shift, was typically 1.3% from the measured one (91 crystals) and the entropy at 298 K 1.2% (62), with nine in ten within about 6 and 4%, but one soft polar mode was 30% too low."}, "notes": ["The force constants are from frozen waves at 6 distinct wavevectors, on a superlattice that is at least 11 Å across.", "The LO–TO splitting is from Born charges and ε∞ found by perturbation theory with r²SCAN.", "The optical frequencies at Γ are without the shift of the longitudinal modes.", "The sums over the modes are given whether or not the crystal survives to each temperature, and leave out anharmonicity and thermal expansion.", "An instability between the calculated wavevectors could be missed, as could a weak one to a uniform strain.", "The Debye temperature is that of a Debye spectrum with the same mean frequency, and can lie far from the usual one, which rests on the sound waves.", "The dispersion's lines are in the reciprocal axes of the conventional cell, and run from Γ up to the wave that doubles the primitive cell. A point with * is interpolated, which is least sure for the lowest branches, and can make a real mode imaginary. At ζ = 0 the longitudinal modes have their shift for that direction.", "Wavevectors q are in the reciprocal axes of the conventional cell. After ≡ comes the shortest equivalent one.", "The values leave out spin–orbit coupling.", "The remaining notes are on the crystal's structure and ground state.", "The gap in r²SCAN is typically 20 to 30% too narrow, by our tests."], "structure": {"cell": {"a": 5.516, "b": 9.53, "c": 5.729, "beta": 109.2}, "sites": [["Na", "2a", 0, 0, 0], ["Na", "2a", 0, 0.3165, 0], ["Na", "2a", 0, 0.657, 0], ["Na", "2b", 0, 0.1584, 0.5], ["Sc", "2b", 0, 0.8258, 0.5], ["Sb", "2b", 0, 0.491, 0.5], ["O", "4c", 0.2008, 0.6503, 0.7102], ["O", "4c", 0.2313, 0.4771, 0.2928], ["O", "4c", 0.2444, 0.3474, 0.7105]], "relaxed_in": "r²SCAN", "starting_structure": "a guess, made by putting other elements into another crystal's structure, and relaxing or resizing it with learned potentials"}, "values": {"has_imaginary_modes": false, "highest_frequency_cm-1": 649, "optical_frequencies_at_gamma_cm-1": [110, 149, 158, 172, 201, 206, 219, 235, 237, 258, 283, 285, 290, 311, 317, 320, 329, 341, 366, 374, 382, 384, 387, 446, 449, 464, 466, 473, 524, 541, 546, 550, 601], "highest_longitudinal_frequency_at_gamma_cm-1": 649, "frequencies_at_zone_boundary_cm-1": {"q = (0, 0, 1/2)": [71, 77, 100, 129, 137, 171, 178, 190, 203, 225, 229, 246, 248, 279, 281, 286, 312, 318, 320, 333, 343, 365, 366, 378, 388, 405, 443, 449, 469, 469, 490, 540, 549, 555, 603, 629], "q = (1, 0, 0) ≡ (0, 1, 0)": [95, 108, 122, 145, 154, 158, 170, 180, 208, 213, 226, 234, 241, 248, 265, 289, 293, 315, 328, 332, 341, 361, 375, 391, 399, 436, 443, 449, 468, 486, 516, 537, 552, 555, 610, 624], "q = (1/2, 1/2, 0)": [100, 116, 125, 148, 158, 163, 177, 189, 197, 218, 229, 239, 241, 249, 261, 278, 298, 320, 320, 335, 348, 360, 370, 387, 407, 430, 445, 451, 478, 496, 523, 528, 544, 553, 611, 618], "q = (1/2, 1/2, 1/2)": [109, 124, 132, 134, 154, 163, 179, 183, 189, 196, 225, 227, 238, 249, 271, 278, 300, 312, 325, 331, 340, 366, 383, 389, 403, 430, 445, 457, 483, 490, 513, 537, 554, 557, 590, 616], "q = (1, 0, 1/2) ≡ (0, 1, 1/2)": [113, 122, 137, 145, 151, 162, 177, 190, 200, 212, 224, 231, 243, 248, 250, 274, 310, 310, 325, 330, 344, 368, 375, 384, 405, 434, 441, 466, 482, 502, 517, 530, 555, 564, 573, 612]}, "dispersion_cm-1": {"(ζ, 0, 0)": {"ζ = 0": [0, 0, 0, 117, 151, 158, 172, 201, 206, 219, 236, 237, 259, 283, 285, 293, 317, 318, 320, 330, 346, 366, 382, 384, 387, 441, 449, 457, 466, 473, 509, 540, 541, 546, 601, 647], "ζ = 1/2*": [102, 110, 125, 155, 160, 167, 172, 181, 196, 216, 226, 238, 245, 255, 261, 284, 303, 315, 322, 331, 346, 363, 373, 391, 400, 419, 447, 452, 481, 500, 518, 530, 536, 559, 605, 624], "ζ = 1": [95, 108, 122, 145, 154, 158, 170, 180, 208, 213, 226, 234, 241, 248, 265, 289, 293, 315, 328, 332, 341, 361, 375, 391, 399, 436, 443, 449, 468, 486, 516, 537, 552, 555, 610, 624]}, "(0, ζ, 0)": {"ζ = 0": [0, 0, 0, 110, 149, 163, 172, 201, 206, 219, 235, 237, 258, 283, 287, 290, 311, 320, 324, 329, 341, 374, 379, 382, 386, 440, 446, 464, 466, 472, 524, 524, 546, 550, 601, 646], "ζ = 1/2*": [55, 69, 110, 116, 148, 168, 173, 190, 193, 221, 230, 240, 253, 256, 269, 289, 316, 320, 324, 329, 339, 373, 378, 386, 388, 439, 445, 451, 474, 483, 518, 528, 548, 552, 604, 637], "ζ = 1": [95, 108, 122, 145, 154, 158, 170, 180, 208, 213, 226, 234, 241, 248, 265, 289, 293, 315, 328, 332, 341, 361, 375, 391, 399, 436, 443, 449, 468, 486, 516, 537, 552, 555, 610, 624]}, "(0, 0, ζ)": {"ζ = 0": [0, 0, 0, 112, 157, 158, 177, 202, 206, 220, 236, 237, 263, 283, 285, 307, 311, 317, 320, 329, 356, 366, 376, 384, 384, 387, 446, 449, 464, 473, 490, 541, 546, 548, 601, 633], "ζ = 1/4*": [45, 50, 91, 109, 146, 160, 181, 193, 208, 216, 237, 245, 250, 282, 285, 300, 312, 317, 324, 330, 343, 365, 369, 382, 383, 401, 446, 448, 467, 470, 493, 541, 544, 554, 602, 631], "ζ = 1/2": [71, 77, 100, 129, 137, 171, 178, 190, 203, 225, 229, 246, 248, 279, 281, 286, 312, 318, 320, 333, 343, 365, 366, 378, 388, 405, 443, 449, 469, 469, 490, 540, 549, 555, 603, 629]}}, "density_of_states": {"bin_width_cm-1": 40, "percent_of_modes": [0, 1, 5, 8, 10, 9, 10, 7, 8, 10, 4, 8, 5, 7, 2, 4, 0]}, "mean_frequency_cm-1": 329, "mean_frequency_by_element_cm-1": {"Na": 221, "Sc": 286, "Sb": 233, "O": 425}, "debye_temperature_of_the_mean_frequency_K": 632, "widest_gap_cm-1": 0, "zero_point_energy_meV_per_atom": 61.3, "vibrational_free_energy_meV_per_atom": {"50 K": 61, "100 K": 60, "200 K": 52, "298 K": 36, "600 K": -50, "1000 K": -221}, "vibrational_entropy_J_per_K_mol_atoms": {"50 K": 0.8, "100 K": 3.9, "200 K": 12.0, "298 K": 19.2, "600 K": 34.6, "1000 K": 46.8}, "isochoric_heat_capacity_J_per_K_mol_atoms": {"50 K": 2.1, "100 K": 7.6, "200 K": 15.9, "298 K": 19.9, "600 K": 23.5, "1000 K": 24.4}, "isochoric_specific_heat_at_298_K_J_per_g_K": 0.673, "mean_on_site_force_constant_N_per_m": {"Na": 74, "Sc": 256, "Sb": 560, "O": 184}, "rms_displacement_along_one_axis_at_298_K_Å": {"Na": 0.102, "Sc": 0.067, "Sb": 0.058, "O": 0.075}, "rms_displacement_along_one_axis_at_0_K_Å": {"Na": 0.062, "Sc": 0.04, "Sb": 0.029, "O": 0.054}, "rms_displacement_by_axis_at_298_K_Å": {"Na": {"a": 0.109, "b": 0.098, "c": 0.103}, "Sc": {"a": 0.063, "b": 0.063, "c": 0.074}, "Sb": {"a": 0.056, "b": 0.056, "c": 0.063}, "O": {"a": 0.075, "b": 0.074, "c": 0.077}}}, "ground_state": {"method": "r²SCAN", "program": "dft", "energy_above_hull_meV_per_atom": 0, "magnetic_order": "none"}, "notes_on_the_results": {"notes": ["The zone's boundary is listed only where a wave doubles the cell. The softest mode there has 45% of its kinetic energy on Sb, 28% on O, 16% on Sc and 10% on Na, and moves the atoms mostly along b.", "The spectrum has no gap wider than 6 cm⁻¹."]}, "run_times": {"this_property": ["r²SCAN single point, 172 runs: from 9 s (12 atoms, 4×4×4 k-mesh) to 57 s (24 atoms, 32 k-points) on 4 vCPUs, summing to 89 min.", "r²SCAN DFPT permittivity and Born charges with their ground state (12 atoms, 4×4×4 k-mesh, further k-points of its own for the field's response): 10 s on 16 vCPUs (AMD EPYC).", "phonopy, phonon spectrum and thermal properties from given force constants (12 atoms): 10 s on 4 vCPUs (Intel Xeon).", "phonopy, phonon density of states from given force constants (12 atoms): 5 s on 4 vCPUs (Intel Xeon).", "phonopy, phonon dispersion from given force constants (12 atoms): 1 s on 4 vCPUs (Intel Xeon).", "Together these used 6.0 vCPU-hours."]}}